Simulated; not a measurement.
{"property": "nucleation of a metal on a surface: a small cluster, flat against heaped", "metal": "Au", "atoms": 5, "substrate": "monolayer MoSe₂", "series": ["Au clusters on monolayer MoSe₂, by the number of atoms", "Clusters of 5 atoms on monolayer MoSe₂, by the metal", "Clusters of 5 Au atoms, by the substrate"], "slab": "It's one free-standing layer. Its cell has 48 atoms.", "method": "Plane-wave PAW DFT, with a dipole correction, a 2×2 k-mesh and 0.03 eV of Gaussian smearing, from which the energies are extrapolated to none. r²SCAN+rVV10 (cutoff 450 eV) chose the structures. PBEsol (420 eV) and rev-vdW-DF2 (420 eV) relaxed those again wherever they give a value, with no wider search. Each of these has its own lattice constant. In the DFT code each final energy had a search for lower electronic states with collinear spins, which doesn't try every magnetic order. There is no spin–orbit, zero-point or thermal term, and no vibrations were calculated. The free atom is in each method's lowest state, which needn't be the real atom's.", "search": "The learned potentials PET-MAD-S v1.6.0 and PET-OMat-S v1.0.0 (with D3) and a third one relaxed 470 random, grown and altered starts, and any that split or came within 4.3 Å of its periodic image was dropped. r²SCAN+rVV10 at 450 eV on a 1×1 k-mesh shifted off Γ began to relax 15 of their low structures, and went on with 6, of which 3 had the full settings. A potential also chose some of the relaxations' steps, but every structure here ends on DFT's own forces (at most 0.06 eV/Å, or 0.08 in the other relaxed methods).", "definitions": "A cluster is heaped if an atom sits on top of others, or stands over 1.2 Å above one and clearly further from the slab, so an upright one counts. Any other is called flat, and can be tilted, puckered or even three-dimensional. Either may be a saddle. One under which a bond of the slab has parted counts apart, as reacted. Reactions, alloying and defects weren't searched for. But for their difference, the energies are of the lower of flat and heaped, and a positive binding is a gain.", "known_errors": "This method missed our own marks against measurements. In r²SCAN+rVV10, dimers' binding on metals had a median error of 47% (0.09 eV; always guessing the measured median gives 34%), too strong in 6 of 14, with the right sign in 10 of 11 changes over 0.1 eV. Lone atoms' binding, nearly all on metals, had a median error of 26% (0.53 eV; always guessing the measured median gives 15%), too strong in 21 of 26, with the right sign in 48 of 62 changes over 0.1 eV. Whether the flat cluster of six is the lower gave the observed wetting in 50 of 59 pairs, and wrongly said 'wets' in 9 and 'does not wet' in 0, while guessing that metals alone are wetted gets 50. No nitride, silica or passivated face was among these. A search of twice the effort from another seed, on 25 random pairs of this sort, ended over 0.1 eV lower for 8 of 129 structures and as much higher for 1 (by at most 1.2 eV, or 11% of that one's binding against free atoms). It found 6 forms that the first hadn't, and missed 3. With a denser mesh (and a metal one layer thicker) or a wider sheet, the binding per atom of 12 clusters of four against free atoms moved by at most 0.09 eV (2%). Heaped less flat moved by at most 0.11 eV (10% of its mean size), but for one case whose new search missed the lowest heap, by 2.0 eV.", "doubts": ["Some of these results are doubtful; see the notes after them."], "note": "Its flat form's atoms differ in height by 1.0 Å, so that form isn't a level layer.", "energies_eV": {"heaped less flat, for the whole cluster (positive if flat is lower)": {"r²SCAN+rVV10": -0.08, "PBEsol": -0.12, "rev-vdW-DF2": -0.09}, "binding per atom, against lone adatoms": {"r²SCAN+rVV10": 1.29, "PBEsol": 1.24, "rev-vdW-DF2": 1.16}, "binding of the last atom, against a lone adatom": {"r²SCAN+rVV10": 1.42, "PBEsol": 1.37, "rev-vdW-DF2": 1.19}, "energy per atom over the bulk metal": {"r²SCAN+rVV10": 1.49, "PBEsol": 1.39, "rev-vdW-DF2": 1.27}, "binding per atom, against free atoms": {"r²SCAN+rVV10": 2.33, "PBEsol": 2.34, "rev-vdW-DF2": 2.1}, "binding against two clusters, of 3 and 2 atoms": {"r²SCAN+rVV10": 1.57, "PBEsol": 1.57, "rev-vdW-DF2": 1.29}}, "agreement_on_the_sign": {"heaped less flat, for the whole cluster (positive if flat is lower)": "all 3 methods agree", "binding per atom, against lone adatoms": "all 3 methods agree"}, "structures_in_r²SCAN+rVV10": {"surface_cell_ang": [[13.22, 0.0], [6.61, 11.44]], "flat": {"shape": "three-dimensional", "raised_atoms": 0, "distances_between_neighbours_ang": [2.62, 2.62, 2.67, 2.67, 2.69, 2.73, 2.73], "each_atom's_nearest_in_the_slab_ang": ["Se 3.47", "Se 2.56", "Se 2.56", "Se 2.64", "Se 2.64"], "heights_over_the_clean_slab's_highest_atom_but_H_ang": [3.47, 2.43, 2.43, 2.45, 2.45], "largest_move_of_a_slab_atom_but_H_ang": 0.03, "bader_charge_e": -0.15, "atoms'_Hirshfeld_moments_muB": [0.2, 0.1, 0.1, 0.1, 0.1], "moment_of_the_cell_muB": 1.0, "highest_filled_and_lowest_empty_level_on_the_mesh_from_the_vacuum_eV": [-5.06, -4.87], "binding_within_the_cluster_lifted_off_and_frozen_eV": 9.09, "binding_of_that_frozen_cluster_to_the_slab_eV": 2.49, "distance_to_its_periodic_image_ang": 8.4, "atoms_from_its_middle_ang": ["Au -0.63 -0.36 0.82", "Au 1.89 -0.46 -0.21", "Au 0.55 1.87 -0.22", "Au 0.29 -2.60 -0.19", "Au -2.10 1.56 -0.19"], "nearest_slab_atoms_ang": ["Se 1.02 2.52 -2.65", "Se 2.70 -0.38 -2.65", "Se -2.31 2.50 -2.65", "Se 1.01 -3.25 -2.65"]}, "heaped": {"shape": "planar", "raised_atoms": 2, "distances_between_neighbours_ang": [2.63, 2.63, 2.66, 2.66, 2.68, 2.68, 2.71], "each_atom's_nearest_in_the_slab_ang": ["Se 2.47", "Se 4.95", "Se 4.95", "Se 2.53", "Se 2.53"], "heights_over_the_clean_slab's_highest_atom_but_H_ang": [2.42, 4.71, 4.71, 2.43, 2.43], "largest_move_of_a_slab_atom_but_H_ang": 0.05, "bader_charge_e": -0.12, "atoms'_Hirshfeld_moments_muB": [0.1, 0.2, 0.2, 0.0, 0.0], "moment_of_the_cell_muB": 1.0, "highest_filled_and_lowest_empty_level_on_the_mesh_from_the_vacuum_eV": [-4.47, -4.33], "binding_within_the_cluster_lifted_off_and_frozen_eV": 9.34, "binding_of_that_frozen_cluster_to_the_slab_eV": 2.32, "distance_to_its_periodic_image_ang": 7.9, "atoms_from_its_middle_ang": ["Au 0.02 -0.01 -0.92", "Au 0.66 1.18 1.37", "Au -0.71 -1.16 1.37", "Au 1.36 2.31 -0.91", "Au -1.33 -2.33 -0.91"], "nearest_slab_atoms_ang": ["Se 0.09 -0.05 -3.39", "Se 1.75 2.83 -3.35", "Se -1.58 -2.93 -3.35"]}}, "lone_adatom": {"binding_against_the_free_atom_eV": {"r²SCAN+rVV10": 1.04, "PBEsol": 1.11, "rev-vdW-DF2": 0.94}, "in_r²SCAN+rVV10": {"each_atom's_nearest_in_the_slab_ang": ["Se 2.78, Se 2.79, Se 2.82"], "heights_over_the_clean_slab's_highest_atom_but_H_ang": [2.06], "largest_move_of_a_slab_atom_but_H_ang": 0.02, "bader_charge_e": -0.06, "atoms'_Hirshfeld_moments_muB": [0.5], "moment_of_the_cell_muB": 1.0, "highest_filled_and_lowest_empty_level_on_the_mesh_from_the_vacuum_eV": [-5.12, -4.64]}}, "free_atom's_unpaired_electrons": {"r²SCAN+rVV10": 1.0, "PBEsol": 1.0, "rev-vdW-DF2": 1.0, "HSE06+D3(BJ)": 1.0}, "bulk_metal_cohesive_energy_eV": {"r²SCAN+rVV10": 3.82, "PBEsol": 3.73, "rev-vdW-DF2": 3.37}, "clean_slab_in_r²SCAN+rVV10": {"band_edges_from_the_vacuum_on_a_3x3_mesh_through_Gamma_eV": [-5.58, -4.01]}, "other_runs": "Those of the lone adatom, the clean slab and the other references are in this pair's record of two atoms, and each smaller cluster's in its own.", "notes_on_the_results": {"doubts": ["The program questioned the state or energy of the flat cluster in r²SCAN+rVV10 (unconfirmed_state), the flat cluster in PBEsol (unconfirmed_state) and the heaped cluster in r²SCAN+rVV10 (unconfirmed_state)."]}, "run_times": ["relaxations with a learned potential, and not DFT, 4 runs (53 atoms): 1 to 23 s each on one shared H100.", "search for a cluster's structures on the learned potential PET-MAD-S v1.6.0 (53 atoms): 145 s on 8 vCPUs (AMD EPYC).", "search for a cluster's structures on the learned potential PET-OMat-S v1.0.0 (53 atoms): 137 s on 8 vCPUs (AMD EPYC).", "r²SCAN+rVV10 points of a first look at a cluster, in the DFT code, 7 runs (53 atoms): 96 to 274 s each on 8 vCPUs (AMD EPYC, AMD EPYC 9755, Intel Xeon).", "r²SCAN+rVV10 points of a first look at a cluster (first steps chosen on PET-MAD-S v1.6.0, corrected to them), in the DFT code, 4 runs (53 atoms): 113 to 275 s each on 8 vCPUs (AMD EPYC 9755, Intel Xeon).", "r²SCAN+rVV10 points of a first look at a cluster (first steps chosen on PET-OMat-S v1.0.0, corrected to them), in the DFT code, 4 runs (53 atoms): 102 to 165 s each on 8 vCPUs (AMD EPYC, AMD EPYC 9755).", "r²SCAN+rVV10 points that relax a cluster (first steps chosen on PET-OMat-S v1.0.0, corrected to them), in the DFT code, 2 runs (53 atoms): 114 to 128 s each on 8 vCPUs (Intel Xeon).", "r²SCAN+rVV10 points that relax a cluster, in the DFT code, 3 runs (53 atoms): 149 to 200 s each on 8 vCPUs (AMD EPYC, Intel Xeon).", "r²SCAN+rVV10 points that relax a cluster, with the search for lower states (first steps chosen on PET-OMat-S v1.0.0, corrected to them), in the DFT code, 2 runs (53 atoms): 620 to 702 s each on 16 vCPUs (AMD EPYC).", "r²SCAN+rVV10 points that relax a cluster, with the search for lower states, in the DFT code (53 atoms): 594 s on 16 vCPUs (AMD EPYC).", "PBEsol points that relax a cluster, with the search for lower states (first steps chosen on PET-OMat-S v1.0.0, corrected to them), in the DFT code, 2 runs (53 atoms): 154 to 615 s each on 16 vCPUs (AMD EPYC).", "rev-vdW-DF2 points that relax a cluster, with the search for lower states (first steps chosen on PET-OMat-S v1.0.0, corrected to them), in the DFT code, 2 runs (53 atoms): 356 to 466 s each on 16 vCPUs (AMD EPYC, Intel Xeon).", "r²SCAN+rVV10 single points of a cluster lifted off its slab, with the search for lower states, in the DFT code, 2 runs (5 atoms): 138 to 185 s each on 8 vCPUs (Intel Xeon)."]}